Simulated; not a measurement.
{"reaction": "Hf(N(CH3)2)3Cp + cyclo[OSiH2OSiH2] → Hf(OSiH2OSiH2(cyclo[CHCHCHCHCH]))(N(CH3)2)3", "site": "cyclo[OSiH2OSiH2] stands for a siloxane ring of two Si. The surface is silica.", "what": "Exchange, which opens the ring. It breaks Hf–C and Si–O, and makes Hf–O and Si–C.", "abbreviations": {"Cp": "cyclopentadienyl, C5H5"}, "about": "In area-selective deposition, unwanted growth often starts at a few sites or flaws of the surface that should stay bare. This is one first reaction at such a site, of a precursor, a fragment of one, an inhibitor, a co-reactant or a by-product. The second reactant is a small molecule that stands for one site of a surface, and its other groups only cap the bonds that would go on into the solid. It's free in the gas, so it lacks the solid's stiffness, crowding and neighbouring sites, and a cap that bends round and binds can set a value or a trend. Each molecule is taken as a monomer, though some dimerise, as many of Al's do. The entropies and rates are those of two free molecules, so they don't give a chance of sticking to a surface. The reaction was listed by rule, so the same pair may react faster in another way, and its molecules may never have been made. A complex may be held by a cap, and needn't be the lowest. Formulas show which atoms were joined at the start, and no multiple bonds.", "method": {"program": "PySCF 2.15.1, in Gaussian basis sets with density fitting. Elements beyond Kr have scalar-relativistic core potentials, and lighter ones no relativity.", "search": "The learned potential OrbMol-v2 searched each molecule's shapes, conformers and spins. It sought the path from random guesses with the bonds half made, and by drawing the free molecules together, and followed each saddle down on both sides. Isomers of one complex are taken to interconvert freely.", "structures": "The lowest few forms of each molecule and the lowest path's saddles were relaxed in ωB97X-D3(BJ), in def2-TZVP with def2-SVP on C and H. So were that path's intermediates, and the reactants' complex and the deepest one where the potential binds them by over 34 kJ/mol, in one whole spin. That functional also gave the harmonic vibrations (by finite differences), the dipoles, the Mayer bond orders and the Hirshfeld charges, whose free atoms are spherical, spin-restricted Hartree–Fock ones.", "energies": "Single points on those structures in def2-TZVPD, with no counterpoise correction. ωB97M-V is the main method, and each molecule has the spin that is lowest in it. Open shells are unrestricted, and so is a singlet saddle, pair's complex or molecule with a partly filled d shell, where ωB97X-D3(BJ) finds that lower. Those states were tested for stability only in that functional, from which the others start. The d⁰ molecules of Cr, Ru and Os were tested too, unless a doubt says otherwise, but are taken as open shells only where all four functionals prefer that by 8 kJ/mol or more, since exact exchange favours it. Other singlet molecules are restricted and untested. r²SCAN has no exact exchange, and usually puts barriers too low. Spin–orbit coupling is left out, but for the levels of free O, OH and halogen atoms, which are from separate first-order PBE0 runs in our DFT code.", "thermal_terms": "Ideal gases at 1 bar, of rigid rotors with unscaled harmonic vibrations, each in one conformer. The entropy of modes under about 100 cm⁻¹ is damped by Grimme's formula. All the methods share these terms."}, "known_errors": ["Against measurements on small molecules, ωB97M-V missed three of our five marks. Its reaction enthalpies are off by 7 kJ/mol on average (8%) in 27 cases with no transition metal, which passed, and by 20 (24%) in 14 with one, which missed. Its 16 rates of abstraction are off threefold on average, which passed. Its 12 other rates are off twentyfold, and their changes between like cases by 106%, which missed. The worst are its only two of transition metals: Ti(NMe2)4 with NH3 is ten million times too slow, for no known reason, and Fe(CO)4 with H2, which changes spin, 20,000 times too fast. Its 20 activation energies are off by 7 kJ/mol (42%), which missed. In that order CCSD(T), which lacks that Ti case, is off by 6%, 16%, elevenfold, eightfold and 21%. Four more cases have no calculated rate. Nearly all the rates are of silanes and germanes, and none is of Mo, W, Ru, Rh or Ir, nor of an exchange between centres, a silylation, an addition to an oxo or a transfer of O.", "In 47 random cases with a rate, most of them small, a separate search from other random starts gave one over ten times higher in 1 (2%), by 300,000 times, and over ten times lower in 2.", "DFT refines only the potential's lowest saddle for a stage, unless that fails. ", "No site's model was checked against a measurement on a surface. So a small difference between two sites may be chance."], "molecules": {"Hf(N(CH3)2)3Cp": {"spin": "singlet", "reacting_bonds": ["Hf–C 2.51 Å, order 0.35; summed over that group's 5 donor atoms, 1.60"], "charges_e": ["Hf +0.63"], "dipole_D": 0.23, "symmetry_number": 1}, "cyclo[OSiH2OSiH2]": {"spin": "singlet", "reacting_bonds": ["Si–O 1.68 Å, order 1.06"], "charges_e": ["Si +0.50"], "dipole_D": 0.0, "symmetry_number": 4}, "Hf(OSiH2OSiH2(cyclo[CHCHCHCHCH]))(N(CH3)2)3": {"spin": "singlet", "reacting_bonds": ["Hf–O 1.99 Å, order 0.91", "Si–C 1.89 Å, order 0.90"], "charges_e": ["Hf +0.74", "Si +0.40"], "dipole_D": 2.52, "symmetry_number": 1}}, "the_parted_bond_in_the_product": "Hf–C 4.07 Å, order 0.02", "reaction_enthalpy_at_298_K_kJ_mol": {"ωB97M-V": -70.7, "PW6B95-D3(BJ)": -62.2, "PBE0-D3(BJ)": -81.9, "r²SCAN-D4": -80.6, "range": "19.7 kJ/mol, 27% of their mean size", "signs": "agree"}, "of_which_zero_point_kJ_mol": 0.1, "reaction_entropy_at_298_K_J_mol_K": -142.7, "ωB97M-V_reaction_free_energy_at_1_bar_kJ_mol": {"100 °C": -15.6, "200 °C": 1.3, "300 °C": 18.3, "400 °C": 35.5}, "paths": [{"whole_spin": "singlet", "tries": 360, "path": "The lowest found, which DFT didn't confirm whole, so it has no rate. A lower one may exist.", "another_search": "Those tries were in two searches, of which the other found no path.", "stages": [{"no_saddle_in_DFT": "The potential has one between the reactants' complex and the product. DFT converged no saddle from it.", "electronic_energy_of_the_potentials_saddle_over_the_free_reactants_kJ_mol": {"ωB97M-V": 47.0, "PW6B95-D3(BJ)": 40.6, "PBE0-D3(BJ)": 43.3, "r²SCAN-D4": 41.9, "range": "6.4 kJ/mol, 15% of their mean size", "signs": "agree"}}]}], "doubts": ["Some of these results are doubtful; see the notes after them."], "notes_on_the_results": {"doubts": ["On the potential the singlet saddle's descent towards the reactants stops in a strained form, about 65 kJ/mol over them. The way between the two wasn't sought, so the barrier may be higher."]}, "run_times": ["search over shapes, conformers and spins, with the learned potential OrbMol-v2, 2 runs (38 to 46 atoms): 230 to 442 s each on 16 vCPUs (AMD EPYC).", "ωB97X-D3(BJ) relaxations and vibrations, and single points in four functionals, in PySCF (38 atoms): 7,710 s on 16 vCPUs (AMD EPYC).", "search over shapes, conformers and spins, with the learned potential OrbMol-v2 (8 atoms): 16 s on 4 vCPUs (AMD EPYC).", "ωB97X-D3(BJ) relaxations and vibrations, and single points in four functionals, in PySCF (8 atoms): 87 s on 8 vCPUs (AMD EPYC).", "ωB97X-D3(BJ) relaxations and vibrations, and single points in four functionals, in PySCF (46 atoms): 13,758 s on 32 vCPUs (AMD EPYC).", "search for a reaction's path, with the learned potential OrbMol-v2 (46 atoms): 6,813 s on 16 vCPUs (AMD EPYC).", "ωB97X-D3(BJ) relaxation of a complex, in PySCF, 2 runs (46 atoms): 5,896 to 7,889 s each on 32 vCPUs (AMD EPYC).", "search for a reaction's path, with the learned potential OrbMol-v2 (46 atoms): 7,596 s on 32 vCPUs (AMD EPYC).", "ωB97X-D3(BJ) saddle search and vibrations, and single points in four functionals, in PySCF (46 atoms): 19,443 s on 32 vCPUs (AMD EPYC)."]}